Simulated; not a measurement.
{"series": "On ScF₃(100) at its fivefold site, one Sc atom takes one NMe₃ after another", "what_changes": "their number", "about": "These values are gathered from the members' own records, and the series may have further members that aren't given here. A pair of members is compared in the methods that have both. The methods disagree on it if two put it in opposite orders, each by more than any stated margin, and it's otherwise too close to tell if one is within that margin. Signs are counted likewise. A percentage is null where the mean size is within the margin. Agreement between methods doesn't show that they're right.", "quantities": [{"quantity": "the energy to take up the last ligand, in eV", "methods_and_checks": ["A model of a step in thermal atomic layer etching. Materials and reagents are varied systematically, so this pair needn't be a known or workable etch. Each value is the energy of its equation's right side less the left, so a large positive one is a very unfavourable step. What isn't in square brackets is a gas. Each gas is the one written molecule, though some would condense or form dimers, as those of Al and Ga do strongly. Plane-wave PAW DFT, with no zero-point terms. Learned potentials proposed the structures, r²SCAN+rVV10 converged them, and any other method is a single point on those. RPBE has no dispersion term, so can put a state that dispersion binds, as it does a large adsorbed molecule, far too high. This sort of step hasn't been checked against measurements on surfaces. With two or more ligands on the atom, one search alone can miss a far lower form. "], "members": [{"member": "1", "note": "[surface] + NMe₃ → [Sc with 1 NMe₃]. NMe₃ is trimethylamine. Its own record lists a doubt.", "r²SCAN+rVV10": -1.79, "HSE06-D3(BJ)": -1.7, "rev-vdW-DF2": -1.52, "RPBE": -0.54, "ωB97M-V": -1.81}, {"member": "2", "note": "[Sc with 1 NMe₃] + NMe₃ → [Sc with 2 NMe₃]. With 2 NMe₃, the Sc atom has moved 4.0 Å from its site, and is already partly removed. In r²SCAN+rVV10 the last NMe₃'s uptake costs energy. Only forms that hold it on this Sc atom were counted, so that state may be a forced one, whose energy includes the cost of opening the site, or a lower form was missed. The bonds that tie the atom to the surface fall from 5 to 3. NMe₃ is trimethylamine. By a learned potential, the surface with 2 NMe₃ on its Sc atom is metastable by about 2.1 eV. Its own record lists a doubt.", "r²SCAN+rVV10": 0.34, "HSE06-D3(BJ)": 0.96, "rev-vdW-DF2": 0.71, "RPBE": 2.22, "ωB97M-V": 0.49}], "agreement": {"margin": 0.03, "all methods but RPBE": {"on_each_member's_sign": {"agree": 2, "disagree": 0}, "on_each_pair's_order": {"agree": 1, "disagree": 0}}, "all methods": {"on_each_member's_sign": {"agree": 2, "disagree": 0}, "on_each_pair's_order": {"agree": 1, "disagree": 0}}, "HSE06-D3(BJ) against r²SCAN+rVV10": {"on_each_member's_sign": {"agree": 2, "disagree": 0}, "on_each_pair's_order": {"agree": 1, "disagree": 0}, "mean_difference": 0.355, "mean_absolute_difference_as_percent_of_the_mean_size": 33.3, "mean_absolute_difference_in_changes_between_members_as_percent_of_their_mean_size": 24.9}, "rev-vdW-DF2 against r²SCAN+rVV10": {"on_each_member's_sign": {"agree": 2, "disagree": 0}, "on_each_pair's_order": {"agree": 1, "disagree": 0}, "mean_difference": 0.32, "mean_absolute_difference_as_percent_of_the_mean_size": 30.0, "mean_absolute_difference_in_changes_between_members_as_percent_of_their_mean_size": 4.7}, "ωB97M-V against r²SCAN+rVV10": {"on_each_member's_sign": {"agree": 2, "disagree": 0}, "on_each_pair's_order": {"agree": 1, "disagree": 0}, "mean_difference": 0.065, "mean_absolute_difference_as_percent_of_the_mean_size": 8.0, "mean_absolute_difference_in_changes_between_members_as_percent_of_their_mean_size": 8.0}, "RPBE against r²SCAN+rVV10": {"on_each_member's_sign": {"agree": 2, "disagree": 0}, "on_each_pair's_order": {"agree": 1, "disagree": 0}, "mean_difference": 1.56, "mean_absolute_difference_as_percent_of_the_mean_size": 146.9, "mean_absolute_difference_in_changes_between_members_as_percent_of_their_mean_size": 29.6}}}, {"quantity": "the energy for the atom to leave with its ligands, in eV", "methods_and_checks": ["A model of a step in thermal atomic layer etching. Materials and reagents are varied systematically, so this pair needn't be a known or workable etch. Each value is the energy of its equation's right side less the left, so a large positive one is a very unfavourable step. What isn't in square brackets is a gas. Each gas is the one written molecule, though some would condense or form dimers, as those of Al and Ga do strongly. Plane-wave PAW DFT, with no zero-point terms. Learned potentials proposed the structures, r²SCAN+rVV10 converged them, and any other method is a single point on those. RPBE has no dispersion term, so can put a state that dispersion binds, as it does a large adsorbed molecule, far too high. This sort of step hasn't been checked against measurements on surfaces. With two or more ligands on the atom, one search alone can miss a far lower form. "], "members": [{"member": "1", "note": "[Sc with 1 NMe₃] → [vacancy] + ScF₃(NMe₃). In r²SCAN+rVV10 the vacancy can heal by 0.5 eV. Its own record lists a doubt.", "r²SCAN+rVV10": 5.1, "HSE06-D3(BJ)": 5.58, "rev-vdW-DF2": 4.7, "RPBE": 3.9, "ωB97M-V": 5.21}, {"member": "2", "note": "[Sc with 2 NMe₃] → [vacancy] + ScF₃(NMe₃)₂. With 2 NMe₃, the Sc atom has moved 4.0 Å from its site, and is already partly removed. In r²SCAN+rVV10 the last NMe₃'s uptake costs energy. Only forms that hold it on this Sc atom were counted, so that state may be a forced one, whose energy includes the cost of opening the site, or a lower form was missed. The bonds that tie the atom to the surface fall from 5 to 3. By a learned potential, the surface with 2 NMe₃ on its Sc atom is metastable by about 2.1 eV. In r²SCAN+rVV10 the vacancy can heal by 0.5 eV. Its own record lists a doubt.", "r²SCAN+rVV10": 3.51, "HSE06-D3(BJ)": 3.48, "rev-vdW-DF2": 2.9, "RPBE": 1.05, "ωB97M-V": 3.48}], "agreement": {"margin": 0.03, "all methods but RPBE": {"on_each_member's_sign": {"agree": 2, "disagree": 0}, "on_each_pair's_order": {"agree": 1, "disagree": 0}}, "all methods": {"on_each_member's_sign": {"agree": 2, "disagree": 0}, "on_each_pair's_order": {"agree": 1, "disagree": 0}}, "HSE06-D3(BJ) against r²SCAN+rVV10": {"on_each_member's_sign": {"agree": 2, "disagree": 0}, "on_each_pair's_order": {"agree": 1, "disagree": 0}, "mean_difference": 0.225, "mean_absolute_difference_as_percent_of_the_mean_size": 5.9, "mean_absolute_difference_in_changes_between_members_as_percent_of_their_mean_size": 32.1}, "rev-vdW-DF2 against r²SCAN+rVV10": {"on_each_member's_sign": {"agree": 2, "disagree": 0}, "on_each_pair's_order": {"agree": 1, "disagree": 0}, "mean_difference": -0.505, "mean_absolute_difference_as_percent_of_the_mean_size": 11.7, "mean_absolute_difference_in_changes_between_members_as_percent_of_their_mean_size": 13.2}, "ωB97M-V against r²SCAN+rVV10": {"on_each_member's_sign": {"agree": 2, "disagree": 0}, "on_each_pair's_order": {"agree": 1, "disagree": 0}, "mean_difference": 0.04, "mean_absolute_difference_as_percent_of_the_mean_size": 1.6, "mean_absolute_difference_in_changes_between_members_as_percent_of_their_mean_size": 8.8}, "RPBE against r²SCAN+rVV10": {"on_each_member's_sign": {"agree": 2, "disagree": 0}, "on_each_pair's_order": {"agree": 1, "disagree": 0}, "mean_difference": -1.83, "mean_absolute_difference_as_percent_of_the_mean_size": 42.5, "mean_absolute_difference_in_changes_between_members_as_percent_of_their_mean_size": 79.2}}}, {"quantity": "the energy of the whole removal from this site, in eV", "methods_and_checks": ["A model of a step in thermal atomic layer etching. Materials and reagents are varied systematically, so this pair needn't be a known or workable etch. Each value is the energy of its equation's right side less the left, so a large positive one is a very unfavourable step. What isn't in square brackets is a gas. Each gas is the one written molecule, though some would condense or form dimers, as those of Al and Ga do strongly. Plane-wave PAW DFT, with no zero-point terms. Learned potentials proposed the structures, r²SCAN+rVV10 converged them, and any other method is a single point on those. RPBE has no dispersion term, so can put a state that dispersion binds, as it does a large adsorbed molecule, far too high. This sort of step hasn't been checked against measurements on surfaces. With two or more ligands on the atom, one search alone can miss a far lower form. "], "members": [{"member": "1", "note": "[surface] + NMe₃ → [vacancy] + ScF₃(NMe₃). In r²SCAN+rVV10 the vacancy can heal by 0.5 eV. Its own record lists a doubt.", "r²SCAN+rVV10": 3.31, "HSE06-D3(BJ)": 3.89, "rev-vdW-DF2": 3.18, "RPBE": 3.36, "ωB97M-V": 3.4}, {"member": "2", "note": "[surface] + 2 NMe₃ → [vacancy] + ScF₃(NMe₃)₂. In r²SCAN+rVV10 the vacancy can heal by 0.5 eV. Its own record lists a doubt.", "r²SCAN+rVV10": 2.06, "HSE06-D3(BJ)": 2.74, "rev-vdW-DF2": 2.09, "RPBE": 2.72, "ωB97M-V": 2.15}], "agreement": {"margin": 0.03, "all methods but RPBE": {"on_each_member's_sign": {"agree": 2, "disagree": 0}, "on_each_pair's_order": {"agree": 1, "disagree": 0}}, "all methods": {"on_each_member's_sign": {"agree": 2, "disagree": 0}, "on_each_pair's_order": {"agree": 1, "disagree": 0}}, "HSE06-D3(BJ) against r²SCAN+rVV10": {"on_each_member's_sign": {"agree": 2, "disagree": 0}, "on_each_pair's_order": {"agree": 1, "disagree": 0}, "mean_difference": 0.63, "mean_absolute_difference_as_percent_of_the_mean_size": 23.5, "mean_absolute_difference_in_changes_between_members_as_percent_of_their_mean_size": 8.0}, "rev-vdW-DF2 against r²SCAN+rVV10": {"on_each_member's_sign": {"agree": 2, "disagree": 0}, "on_each_pair's_order": {"agree": 1, "disagree": 0}, "mean_difference": -0.05, "mean_absolute_difference_as_percent_of_the_mean_size": 3.0, "mean_absolute_difference_in_changes_between_members_as_percent_of_their_mean_size": 12.8}, "ωB97M-V against r²SCAN+rVV10": {"on_each_member's_sign": {"agree": 2, "disagree": 0}, "on_each_pair's_order": {"agree": 1, "disagree": 0}, "mean_difference": 0.09, "mean_absolute_difference_as_percent_of_the_mean_size": 3.4, "mean_absolute_difference_in_changes_between_members_as_percent_of_their_mean_size": 0.0}, "RPBE against r²SCAN+rVV10": {"on_each_member's_sign": {"agree": 2, "disagree": 0}, "on_each_pair's_order": {"agree": 1, "disagree": 0}, "mean_difference": 0.355, "mean_absolute_difference_as_percent_of_the_mean_size": 13.2, "mean_absolute_difference_in_changes_between_members_as_percent_of_their_mean_size": 48.8}}}, {"quantity": "the energy of the whole removal from the bulk crystal, in eV", "methods_and_checks": ["A model of a step in thermal atomic layer etching. Materials and reagents are varied systematically, so this pair needn't be a known or workable etch. Each value is the energy of its equation's right side less the left, so a large positive one is a very unfavourable step. What isn't in square brackets is a gas. Each gas is the one written molecule, though some would condense or form dimers, as those of Al and Ga do strongly. Plane-wave PAW DFT, with no zero-point terms. Learned potentials proposed the structures, r²SCAN+rVV10 converged them, and any other method is a single point on those. RPBE has no dispersion term, so can put a state that dispersion binds, as it does a large adsorbed molecule, far too high. This sort of step hasn't been checked against measurements on surfaces. With two or more ligands on the atom, one search alone can miss a far lower form. "], "members": [{"member": "1", "note": "[Sc's share of the crystal] + NMe₃ → ScF₃(NMe₃). Its own record lists a doubt.", "r²SCAN+rVV10": 2.04, "HSE06-D3(BJ)": 2.06, "rev-vdW-DF2": 1.67, "RPBE": 1.27, "ωB97M-V": 2.1}, {"member": "2", "note": "[Sc's share of the crystal] + 2 NMe₃ → ScF₃(NMe₃)₂. Its own record lists a doubt.", "r²SCAN+rVV10": 0.78, "HSE06-D3(BJ)": 0.91, "rev-vdW-DF2": 0.58, "RPBE": 0.63, "ωB97M-V": 0.85}], "agreement": {"margin": 0.03, "all methods but RPBE": {"on_each_member's_sign": {"agree": 2, "disagree": 0}, "on_each_pair's_order": {"agree": 1, "disagree": 0}}, "all methods": {"on_each_member's_sign": {"agree": 2, "disagree": 0}, "on_each_pair's_order": {"agree": 1, "disagree": 0}}, "HSE06-D3(BJ) against r²SCAN+rVV10": {"on_each_member's_sign": {"agree": 2, "disagree": 0}, "on_each_pair's_order": {"agree": 1, "disagree": 0}, "mean_difference": 0.075, "mean_absolute_difference_as_percent_of_the_mean_size": 5.3, "mean_absolute_difference_in_changes_between_members_as_percent_of_their_mean_size": 8.7}, "rev-vdW-DF2 against r²SCAN+rVV10": {"on_each_member's_sign": {"agree": 2, "disagree": 0}, "on_each_pair's_order": {"agree": 1, "disagree": 0}, "mean_difference": -0.285, "mean_absolute_difference_as_percent_of_the_mean_size": 20.2, "mean_absolute_difference_in_changes_between_members_as_percent_of_their_mean_size": 13.5}, "ωB97M-V against r²SCAN+rVV10": {"on_each_member's_sign": {"agree": 2, "disagree": 0}, "on_each_pair's_order": {"agree": 1, "disagree": 0}, "mean_difference": 0.065, "mean_absolute_difference_as_percent_of_the_mean_size": 4.6, "mean_absolute_difference_in_changes_between_members_as_percent_of_their_mean_size": 0.8}, "RPBE against r²SCAN+rVV10": {"on_each_member's_sign": {"agree": 2, "disagree": 0}, "on_each_pair's_order": {"agree": 1, "disagree": 0}, "mean_difference": -0.46, "mean_absolute_difference_as_percent_of_the_mean_size": 32.6, "mean_absolute_difference_in_changes_between_members_as_percent_of_their_mean_size": 49.2}}}]}